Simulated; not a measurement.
{"material": "F-43m BP(110) on Fm-3m YN(100)", "family": "junctions of semiconductors and insulators", "design": {"substrate": "YN", "film": "BP", "fit": 1}, "method": "One abrupt interface between two stoichiometric slabs in vacuum, at 0 K, with the film strained to the substrate. Indices are on the axes of each space group's standard setting. Each crystal was relaxed beforehand in r²SCAN+rVV10 in VASP. The learned potential PET-MAD ranked its faces and endings, and with D3 chose the arrangement, and but for magnetic metals and some other magnets set the film's thinning and inner displacements and each slab's far face, which DFT holds as they are. r²SCAN+rVV10 in our DFT code (PAW, 480 eV, dipole correction) relaxed up to 6 Å on each side of the interface, and the same atoms of each slab alone, for up to three pairs of endings. The values are those of the pair with the highest work of separation less the cost of its two cuts, which is the potential's less what the bare slabs gain in DFT. Band edges are those of the unstrained bulk crystals in HSE06, plus any spin–orbit shift from r²SCAN in VASP, lined up by the atoms' potentials in each slab's middle, and followed to the interface along any field there.", "check_against_measurements": {"summary": "The valence offsets were compared with published measurements on 103 pairs, whatever face was measured, and the conduction offsets on 40, many of them derived from measured gaps. They were 0.91 and 0.93 eV off (root mean square). Half of the valence offsets were within 0.38 eV, but 19 missed by over 1 eV, and the worst by 3.9 eV. Sorted afterwards, those with a face that is said to be made neutral by a partly filled plane, or with a warning of a field, did no better than predicting no change, and those with a gap of over 6 eV were about 1.2 eV off. The work and the dipole are unchecked. About a fifth of the library was added after this comparison: most of its magnets, ordered alloys and semimetals, every crystal of over 24 atoms, and those with Pr, Nd or a noble gas.", "properties": {"valence offset": {"bar": "missed, with a mean error in a change of 0.92 eV, against a bar of 0.35 and 1.76 for predicting no change", "least_change_taken_as_resolved": "0.95 eV"}, "conduction offset": {"bar": "missed, with a mean error in a change of 0.70 eV, against a bar of 0.35 and 1.42 for predicting no change", "least_change_taken_as_resolved": "0.95 eV"}}}, "known_limit": "Our DFT code often warns that a k-mesh, which is shifted off Γ, lacks the crystal's symmetry. For 107 bulk crystals with that warning, the HSE06 gaps were within 0.1 eV of VASP's. Its effect on the slabs is untested.", "warnings": ["Nothing tests how far the two crystals would react in time, or whether this interface could be grown. Other faces, endings or oxygen contents can give very different values."], "caution": "Some of these results are doubtful; see the notes after them.", "substrate": {"formula": "YN", "space_group": "Fm-3m", "lattice_lengths_A": [4.887, 4.887, 4.887], "face": "(100)", "cells_in_the_ending": 1, "outer_planes_before_relaxing": "YN, YN at 2.4 Å", "on_the_relaxed_bare_face": "each element's outermost atom lies at a depth of 0.0 Å for Y and 0.0 Å for N", "hse06_gap_eV": 1.06, "r2scan_rvv10_gap_without_spin_orbit_coupling_eV": 0.55, "spin_orbit_coupling_included": true, "bare_ionisation_energy_eV": 3.99, "bare_electron_affinity_eV": 2.93}, "film": {"formula": "BP", "space_group": "F-43m", "lattice_lengths_A": [4.527, 4.527, 4.527], "face": "(110)", "cells_in_the_ending": 1, "outer_planes_before_relaxing": "BP, BP at 1.6 Å", "on_the_relaxed_bare_face": "each element's outermost atom lies at a depth of 0.0 Å for P and 0.5 Å for B", "note": "The lattice lengths are the unstrained crystal's, and the bare levels the strained film's.", "hse06_gap_eV": 1.95, "r2scan_rvv10_gap_without_spin_orbit_coupling_eV": 1.38, "spin_orbit_coupling_included": false, "bare_ionisation_energy_eV": 6.02, "bare_electron_affinity_eV": 4.07}, "fit": "5 cells of BP(110) on 6 of YN(100), with [1-11] along [01-3], in 71.6 Å² and 260 atoms; the film is strained by +2.4% and −3.5% in the plane and −0.2% along its normal", "values": {"valence_offset_eV": -0.71, "conduction_offset_eV": 0.17, "work_of_separation_J_per_m2": 0.6, "shortest_distance_across_A": 2.95, "interface_dipole_eV": 1.32, "alignment": "straddling (type I), with the lower conduction edge in YN and the higher valence edge in YN"}, "standard_errors": {}, "definitions": {"valence_offset_eV": "The film's valence edge less the substrate's.", "conduction_offset_eV": "The film's conduction edge less the substrate's.", "work_of_separation_J_per_m2": "The energy to part the interface into two relaxed slabs, with the film still strained.", "shortest_distance_across_A": "The shortest distance between an atom of the substrate and one of the film.", "interface_dipole_eV": "How far joining raises the film's levels against the substrate's, from where a common vacuum level puts them."}, "search": ["the learned potential PET-MAD, with D3's dispersion, relaxed 32 placings, and has a work of separation of 0.97 J/m² for this one", "YN ends, before relaxing and in one cell of its face, in YN, YN at 2.4 Å", "BP ends, before relaxing and in one cell of its face, in BP, BP at 1.6 Å"], "other_endings": [], "bonding": "shortest distance across 2.95 Å (P–Y, the film's atom first); contacts within 1.17 times their covalent radii and 0.7 Å of both atoms' shortest: P–Y 9.8 per nm² at 2.95–3.45 Å", "structure": {"cell_A": [[3.455, 6.911, 0.0], [-6.911, 6.911, 0.0], [0.0, 0.0, 60.48]], "symbols": "Y N Y N Y N Y N Y N Y N Y N Y N Y N Y N Y N Y N Y N Y N Y N Y N Y N Y N Y N Y N Y N Y N Y N Y N Y N Y N Y N Y N Y N Y N Y N Y N Y N Y N Y N Y N Y N Y N Y N Y N Y N Y N Y N Y N Y N Y N Y N Y N Y N Y N Y N Y N Y N Y N Y N Y N Y N Y N Y N Y N B P B P B P B P B P B P B P B P B P B P B P B P B P B P B P B P B P B P B P B P B P B P B P B P B P B P B P B P B P B P B P B P B P B P B P B P B P B P B P B P B P B P B P B P B P B P B P B P B P B P B P B P B P B P B P B P B P B P B P B P B P B P B P B P B P B P B P B P B P B P", "substrate_atoms": 120, "positions_from_the_learned_potential_A": [[-1.73, 5.18, 7.34], [-0.0, 6.91, 7.38], [-3.45, 3.46, 9.73], [-1.73, 5.18, 9.71], [-1.73, 5.18, 12.18], [-0.0, 3.46, 12.18], [-0.0, 6.91, 14.62], [-1.73, 5.18, 14.62], [-1.73, 5.18, 17.07], [-3.46, 6.91, 17.07], [-3.46, 3.46, 19.51], [-1.73, 5.18, 19.51], [-1.73, 5.18, 21.95], [-0.0, 3.46, 21.95], [-3.46, 3.46, 24.4], [-1.73, 5.18, 24.4], [-1.73, 5.19, 26.88], [-3.47, 6.92, 26.85], [-0.0, 10.36, 29.28], [-1.77, 5.23, 29.17], [-1.73, 8.64, 7.34], [-0.0, 10.36, 7.38], [-3.45, 6.91, 9.73], [-1.73, 8.64, 9.71], [-1.73, 8.64, 12.18], [-0.0, 6.91, 12.18], [-0.0, 10.37, 14.62], [-1.73, 8.64, 14.62], [-1.73, 8.64, 17.07], [-3.46, 10.37, 17.07], [-3.46, 6.91, 19.51], [-1.73, 8.64, 19.51], [-1.73, 8.64, 21.95], [-0.0, 6.91, 21.95], [-3.46, 6.91, 24.4], [-1.73, 8.64, 24.4], [-1.73, 8.64, 26.86], [-3.45, 10.37, 26.85], [-3.46, 6.93, 29.39], [-1.69, 8.65, 29.12], [-1.73, 12.09, 7.34], [-3.46, 6.91, 7.38], [-3.45, 10.37, 9.73], [-1.73, 12.09, 9.71], [-1.73, 12.09, 12.18], [-0.0, 10.37, 12.18], [-3.46, 6.91, 14.62], [-1.73, 12.09, 14.62], [-1.73, 12.09, 17.07], [-3.46, 13.82, 17.07], [-3.46, 10.37, 19.51], [-1.73, 12.09, 19.51], [-1.73, 12.09, 21.95], [-0.0, 10.37, 21.95], [-3.46, 10.37, 24.4], [-1.73, 12.09, 24.4], [-5.18, 5.19, 26.88], [-6.9, 6.91, 26.85], [-3.45, 10.38, 29.29], [-1.74, 12.07, 29.17], [-5.18, 8.64, 7.34], [-3.46, 10.36, 7.38], [-6.91, 6.91, 9.73], [-5.19, 8.64, 9.71], [-5.18, 8.64, 12.18], [-3.46, 6.91, 12.18], [-3.46, 10.37, 14.62], [-5.18, 8.64, 14.62], [-5.18, 8.64, 17.07], [-0.0, 3.46, 17.07], [0.0, 0.0, 19.51], [-5.18, 8.64, 19.51], [-5.18, 8.64, 21.95], [-3.46, 6.91, 21.95], [0.0, 0.0, 24.4], [-5.18, 8.64, 24.4], [-5.18, 8.63, 26.88], [-0.01, 3.45, 26.84], [-3.45, 13.8, 29.35], [-5.17, 8.68, 29.17], [1.73, 5.18, 7.34], [3.45, 6.91, 7.38], [0.0, 3.46, 9.73], [1.72, 5.18, 9.71], [1.73, 5.18, 12.18], [-3.46, 10.37, 12.18], [3.46, 6.91, 14.62], [1.73, 5.18, 14.62], [1.73, 5.18, 17.07], [-0.0, 6.91, 17.07], [-0.0, 3.46, 19.51], [1.73, 5.18, 19.51], [1.73, 5.18, 21.95], [-3.46, 10.37, 21.95], [-0.0, 3.46, 24.4], [1.73, 5.18, 24.4], [1.73, 5.18, 26.86], [0.0, 6.91, 26.85], [0.01, 3.44, 29.33], [1.69, 5.16, 29.12], [1.73, 8.64, 7.34], [-0.0, 3.45, 7.38], [0.0, 6.91, 9.73], [1.72, 8.64, 9.71], [1.73, 8.64, 12.18], [3.46, 6.91, 12.18], [-0.0, 3.46, 14.62], [1.73, 8.64, 14.62], [1.73, 8.64, 17.07], [-0.0, 10.37, 17.07], [-0.0, 6.91, 19.51], [1.73, 8.64, 19.51], [1.73, 8.64, 21.95], [3.46, 6.91, 21.95], [-0.0, 6.91, 24.4], [1.73, 8.64, 24.4], [-1.71, 1.73, 26.87], [-3.45, 3.46, 26.83], [0.0, 6.91, 29.28], [-1.69, 1.69, 29.17], [-4.79, 6.1, 52.66], [-2.97, 5.92, 53.14], [-2.48, 4.93, 51.43], [-5.42, 7.37, 51.41], [-4.9, 6.31, 49.81], [-2.99, 5.95, 49.82], [-2.48, 4.93, 48.22], [-5.41, 7.34, 48.22], [-4.9, 6.31, 46.62], [-2.99, 5.95, 46.62], [-2.48, 4.93, 45.02], [-5.41, 7.34, 45.02], [-4.9, 6.31, 43.43], [-2.99, 5.95, 43.43], [-2.48, 4.93, 41.83], [-5.41, 7.34, 41.83], [-4.9, 6.31, 40.23], [-2.99, 5.95, 40.23], [-2.48, 4.93, 38.63], [-5.41, 7.34, 38.63], [-4.9, 6.31, 37.04], [-3.0, 5.96, 37.04], [-2.48, 4.93, 35.45], [-5.41, 7.33, 35.44], [-4.9, 6.31, 33.83], [-3.01, 5.99, 33.83], [-2.39, 4.75, 32.55], [-5.39, 7.33, 32.13], [0.05, 3.34, 52.66], [-5.05, 10.07, 53.14], [-4.55, 9.08, 51.43], [-0.59, 4.61, 51.41], [-0.06, 3.55, 49.81], [-5.06, 10.1, 49.82], [-4.56, 9.08, 48.22], [-0.57, 4.57, 48.22], [-0.06, 3.55, 46.62], [-5.07, 10.1, 46.62], [-4.56, 9.08, 45.02], [-0.57, 4.57, 45.02], [-0.06, 3.55, 43.43], [-5.07, 10.1, 43.43], [-4.56, 9.08, 41.83], [-0.57, 4.57, 41.83], [-0.06, 3.55, 40.23], [-5.07, 10.1, 40.23], [-4.56, 9.08, 38.63], [-0.57, 4.57, 38.63], [-0.06, 3.55, 37.04], [-5.07, 10.1, 37.04], [-4.55, 9.07, 35.45], [-0.58, 4.58, 35.45], [-0.06, 3.56, 33.85], [-5.09, 10.15, 33.84], [-4.47, 8.9, 32.58], [-0.55, 4.54, 32.13], [-2.03, 7.49, 52.66], [-0.21, 7.31, 53.14], [0.28, 6.32, 51.43], [-2.66, 8.75, 51.41], [-2.13, 7.69, 49.81], [-0.23, 7.33, 49.82], [0.28, 6.31, 48.22], [-2.65, 8.72, 48.22], [-2.14, 7.69, 46.62], [-0.23, 7.34, 46.62], [0.28, 6.31, 45.02], [-2.65, 8.72, 45.02], [-2.14, 7.69, 43.43], [-0.23, 7.34, 43.43], [0.28, 6.31, 41.83], [-2.65, 8.72, 41.83], [-2.14, 7.69, 40.23], [-0.23, 7.34, 40.23], [0.28, 6.31, 38.63], [-2.65, 8.72, 38.63], [-2.14, 7.69, 37.04], [-0.23, 7.34, 37.04], [0.28, 6.31, 35.46], [-2.65, 8.72, 35.45], [-2.14, 7.69, 33.85], [-0.24, 7.36, 33.83], [0.4, 6.11, 32.56], [-2.67, 8.68, 32.13], [-4.1, 11.63, 52.66], [-2.28, 11.45, 53.14], [-1.79, 10.46, 51.43], [2.18, 5.99, 51.41], [-4.21, 11.84, 49.81], [-2.3, 11.48, 49.82], [-1.79, 10.46, 48.22], [2.19, 5.95, 48.22], [-4.21, 11.84, 46.62], [-2.3, 11.48, 46.62], [-1.79, 10.46, 45.02], [2.19, 5.95, 45.02], [-4.21, 11.84, 43.43], [-2.3, 11.48, 43.43], [-1.79, 10.46, 41.83], [2.19, 5.95, 41.83], [-4.21, 11.84, 40.23], [-2.3, 11.48, 40.23], [-1.79, 10.46, 38.63], [2.19, 5.95, 38.63], [-4.21, 11.84, 37.04], [-2.3, 11.49, 37.04], [-1.79, 10.46, 35.45], [2.19, 5.96, 35.44], [-4.2, 11.85, 33.85], [-2.32, 11.51, 33.84], [-1.72, 10.26, 32.56], [2.23, 5.95, 32.14], [0.74, 8.87, 52.66], [-0.9, 1.78, 53.14], [-0.41, 0.79, 51.43], [0.1, 10.14, 51.41], [0.63, 9.08, 49.81], [-0.92, 1.81, 49.82], [-0.41, 0.78, 48.22], [0.12, 10.1, 48.22], [0.63, 9.08, 46.62], [-0.92, 1.81, 46.62], [-0.41, 0.78, 45.02], [0.12, 10.1, 45.02], [0.63, 9.08, 43.43], [-0.92, 1.81, 43.43], [-0.41, 0.78, 41.83], [0.12, 10.1, 41.83], [0.63, 9.08, 40.23], [-0.92, 1.81, 40.23], [-0.41, 0.78, 38.63], [0.12, 10.1, 38.63], [0.63, 9.08, 37.04], [-0.92, 1.81, 37.04], [-0.41, 0.79, 35.46], [0.12, 10.1, 35.44], [0.64, 9.06, 33.84], [-0.93, 1.85, 33.84], [-0.3, 0.6, 32.58], [0.11, 10.08, 32.18]], "relaxed_positions_A": [[-1.73, 5.18, 7.34], [-0.0, 6.91, 7.38], [-3.45, 3.46, 9.73], [-1.73, 5.18, 9.71], [-1.73, 5.18, 12.18], [0.0, 3.46, 12.18], [0.0, 6.91, 14.62], [-1.73, 5.18, 14.62], [-1.73, 5.18, 17.07], [-3.46, 6.91, 17.07], [-3.46, 3.46, 19.51], [-1.73, 5.18, 19.51], [-1.73, 5.18, 21.95], [0.0, 3.46, 21.95], [-3.46, 3.46, 24.4], [-1.73, 5.18, 24.4], [-1.73, 5.18, 26.85], [-3.47, 6.91, 26.86], [-0.01, 10.36, 29.23], [-1.78, 5.22, 29.2], [-1.73, 8.64, 7.34], [-0.0, 10.36, 7.38], [-3.45, 6.91, 9.73], [-1.73, 8.64, 9.71], [-1.73, 8.64, 12.18], [0.0, 6.91, 12.18], [0.0, 10.37, 14.62], [-1.73, 8.64, 14.62], [-1.73, 8.64, 17.07], [-3.46, 10.37, 17.07], [-3.46, 6.91, 19.51], [-1.73, 8.64, 19.51], [-1.73, 8.64, 21.95], [0.0, 6.91, 21.95], [-3.46, 6.91, 24.4], [-1.73, 8.64, 24.4], [-1.74, 8.64, 26.83], [-3.46, 10.36, 26.85], [-3.45, 6.92, 29.32], [-1.7, 8.64, 29.12], [-1.73, 12.09, 7.34], [-3.46, 6.91, 7.38], [-3.45, 10.37, 9.73], [-1.73, 12.09, 9.71], [-1.73, 12.09, 12.18], [0.0, 10.37, 12.18], [-3.46, 6.91, 14.62], [-1.73, 12.09, 14.62], [-1.73, 12.09, 17.07], [-3.46, 13.82, 17.07], [-3.46, 10.37, 19.51], [-1.73, 12.09, 19.51], [-1.73, 12.09, 21.95], [0.0, 10.37, 21.95], [-3.46, 10.37, 24.4], [-1.73, 12.09, 24.4], [-5.18, 5.19, 26.84], [-6.9, 6.91, 26.85], [-3.45, 10.37, 29.23], [-1.73, 12.05, 29.17], [-5.18, 8.64, 7.34], [-3.46, 10.36, 7.38], [-6.91, 6.91, 9.73], [-5.19, 8.64, 9.71], [-5.18, 8.64, 12.18], [-3.46, 6.91, 12.18], [-3.46, 10.37, 14.62], [-5.18, 8.64, 14.62], [-5.18, 8.64, 17.07], [0.0, 3.46, 17.07], [0.0, 0.0, 19.51], [-5.18, 8.64, 19.51], [-5.18, 8.64, 21.95], [-3.46, 6.91, 21.95], [0.0, 0.0, 24.4], [-5.18, 8.64, 24.4], [-5.18, 8.63, 26.85], [-0.01, 3.46, 26.85], [-3.46, 13.8, 29.29], [-5.18, 8.69, 29.19], [1.73, 5.18, 7.34], [3.45, 6.91, 7.38], [0.0, 3.46, 9.73], [1.72, 5.18, 9.71], [1.73, 5.18, 12.18], [-3.46, 10.37, 12.18], [3.46, 6.91, 14.62], [1.73, 5.18, 14.62], [1.73, 5.18, 17.07], [0.0, 6.91, 17.07], [0.0, 3.46, 19.51], [1.73, 5.18, 19.51], [1.73, 5.18, 21.95], [-3.46, 10.37, 21.95], [0.0, 3.46, 24.4], [1.73, 5.18, 24.4], [1.73, 5.18, 26.83], [-0.0, 6.91, 26.86], [0.01, 3.44, 29.28], [1.71, 5.17, 29.12], [1.73, 8.64, 7.34], [-0.0, 3.45, 7.38], [0.0, 6.91, 9.73], [1.72, 8.64, 9.71], [1.73, 8.64, 12.18], [3.46, 6.91, 12.18], [0.0, 3.46, 14.62], [1.73, 8.64, 14.62], [1.73, 8.64, 17.07], [0.0, 10.37, 17.07], [0.0, 6.91, 19.51], [1.73, 8.64, 19.51], [1.73, 8.64, 21.95], [3.46, 6.91, 21.95], [0.0, 6.91, 24.4], [1.73, 8.64, 24.4], [-1.71, 1.73, 26.84], [-3.44, 3.45, 26.84], [0.0, 6.92, 29.22], [-1.69, 1.69, 29.17], [-4.8, 6.12, 52.65], [-2.98, 5.94, 53.13], [-2.48, 4.95, 51.42], [-5.43, 7.39, 51.41], [-4.9, 6.33, 49.8], [-3.0, 5.97, 49.81], [-2.49, 4.94, 48.21], [-5.42, 7.35, 48.21], [-4.91, 6.33, 46.61], [-3.0, 5.97, 46.61], [-2.49, 4.94, 45.02], [-5.42, 7.35, 45.02], [-4.91, 6.33, 43.42], [-3.0, 5.97, 43.42], [-2.49, 4.94, 41.82], [-5.42, 7.35, 41.82], [-4.91, 6.33, 40.22], [-3.0, 5.97, 40.22], [-2.49, 4.94, 38.63], [-5.42, 7.35, 38.63], [-4.91, 6.33, 37.03], [-3.0, 5.97, 37.02], [-2.48, 4.94, 35.43], [-5.42, 7.34, 35.42], [-4.9, 6.31, 33.82], [-3.01, 5.99, 33.82], [-2.38, 4.76, 32.52], [-5.38, 7.31, 32.14], [0.04, 3.35, 52.65], [-5.05, 10.09, 53.13], [-4.56, 9.1, 51.42], [-0.59, 4.62, 51.41], [-0.07, 3.56, 49.8], [-5.07, 10.11, 49.81], [-4.56, 9.09, 48.21], [-0.58, 4.59, 48.21], [-0.07, 3.56, 46.61], [-5.07, 10.11, 46.61], [-4.56, 9.09, 45.02], [-0.58, 4.59, 45.02], [-0.07, 3.56, 43.42], [-5.07, 10.11, 43.42], [-4.56, 9.09, 41.82], [-0.58, 4.59, 41.82], [-0.07, 3.56, 40.22], [-5.07, 10.11, 40.22], [-4.56, 9.09, 38.63], [-0.58, 4.59, 38.63], [-0.07, 3.56, 37.03], [-5.07, 10.12, 37.03], [-4.56, 9.08, 35.44], [-0.58, 4.59, 35.43], [-0.06, 3.57, 33.85], [-5.09, 10.14, 33.84], [-4.47, 8.9, 32.56], [-0.54, 4.53, 32.12], [-2.03, 7.5, 52.65], [-0.21, 7.32, 53.13], [0.28, 6.33, 51.42], [-2.67, 8.77, 51.41], [-2.14, 7.71, 49.8], [-0.23, 7.35, 49.81], [0.28, 6.33, 48.21], [-2.65, 8.73, 48.21], [-2.14, 7.71, 46.61], [-0.23, 7.35, 46.61], [0.28, 6.33, 45.02], [-2.65, 8.73, 45.02], [-2.14, 7.71, 43.42], [-0.23, 7.35, 43.42], [0.28, 6.33, 41.82], [-2.65, 8.73, 41.82], [-2.14, 7.71, 40.22], [-0.23, 7.35, 40.22], [0.28, 6.33, 38.63], [-2.65, 8.73, 38.63], [-2.14, 7.71, 37.03], [-0.24, 7.36, 37.03], [0.28, 6.32, 35.45], [-2.65, 8.73, 35.42], [-2.14, 7.7, 33.83], [-0.24, 7.36, 33.82], [0.4, 6.09, 32.57], [-2.66, 8.68, 32.13], [-4.1, 11.65, 52.65], [-2.29, 11.47, 53.13], [-1.79, 10.48, 51.42], [2.17, 6.0, 51.41], [-4.21, 11.85, 49.8], [-2.3, 11.5, 49.81], [-1.8, 10.47, 48.21], [2.19, 5.97, 48.21], [-4.21, 11.85, 46.61], [-2.31, 11.5, 46.61], [-1.8, 10.47, 45.02], [2.19, 5.97, 45.02], [-4.21, 11.85, 43.42], [-2.31, 11.5, 43.42], [-1.8, 10.47, 41.82], [2.19, 5.97, 41.82], [-4.21, 11.85, 40.22], [-2.31, 11.5, 40.22], [-1.8, 10.47, 38.63], [2.19, 5.97, 38.63], [-4.21, 11.85, 37.03], [-2.31, 11.5, 37.03], [-1.79, 10.46, 35.43], [2.19, 5.97, 35.43], [-4.21, 11.84, 33.85], [-2.32, 11.51, 33.82], [-1.72, 10.27, 32.54], [2.23, 5.94, 32.15], [0.73, 8.88, 52.65], [-0.9, 1.79, 53.13], [-0.41, 0.8, 51.42], [0.1, 10.15, 51.41], [0.63, 9.09, 49.8], [-0.92, 1.82, 49.81], [-0.41, 0.8, 48.21], [0.11, 10.11, 48.21], [0.62, 9.09, 46.61], [-0.92, 1.82, 46.61], [-0.41, 0.8, 45.02], [0.11, 10.11, 45.02], [0.62, 9.09, 43.42], [-0.92, 1.82, 43.42], [-0.41, 0.8, 41.82], [0.11, 10.11, 41.82], [0.62, 9.09, 40.22], [-0.92, 1.82, 40.22], [-0.41, 0.8, 38.63], [0.11, 10.11, 38.63], [0.62, 9.09, 37.03], [-0.93, 1.82, 37.03], [-0.41, 0.79, 35.44], [0.11, 10.11, 35.42], [0.64, 9.07, 33.82], [-0.92, 1.85, 33.82], [-0.29, 0.59, 32.57], [0.12, 10.09, 32.17]], "largest_force_eV_per_A": 0.037}, "notes_on_the_results": {"warnings": ["The joined cell has next to no gap in r²SCAN, so the offsets depend on how the states there are filled."]}, "run_times": ["structure search with the learned potential PET-MAD and D3 (260 atoms): 687 s on 16 vCPUs (AMD EPYC).", "r²SCAN+rVV10 potentials and edges of a bulk crystal in our DFT code, 2 runs (2 atoms): 4 to 6 s each on 16 vCPUs (AMD EPYC, Intel Xeon).", "HSE06 band edges of a bulk crystal in our DFT code, 2 runs (2 atoms): 5 to 7 s each on 16 vCPUs (AMD EPYC, Intel Xeon).", "r²SCAN+rVV10 relaxation of a slab in our DFT code, 3 runs (120 to 260 atoms): 73 to 1,012 s each on 16 vCPUs (Intel Xeon).", "r²SCAN+rVV10 single point of a slab in our DFT code, 3 runs (120 to 260 atoms): 81 to 558 s each on 16 vCPUs (Intel Xeon)."]}